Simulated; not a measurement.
{"material": "P6₃/mmc Er(0001) on F-43m GaSb(110)", "family": "metals on semiconductors and insulators", "design": {"substrate": "GaSb", "film": "Er", "fit": 1}, "method": "One abrupt interface between two stoichiometric slabs in vacuum, at 0 K, with the film strained to the substrate. Indices are on the axes of each space group's standard setting. Each crystal was relaxed beforehand in r²SCAN+rVV10 in VASP. The learned potential PET-MAD ranked its faces and endings, and with D3 chose the arrangement, and but for magnetic metals and some other magnets set the film's thinning and inner displacements and each slab's far face, which DFT holds as they are. r²SCAN+rVV10 in our DFT code (PAW, 480 eV, dipole correction) relaxed up to 6 Å on each side of the interface, and the same atoms of each slab alone, for up to three pairs of endings. The values are those of the pair with the highest work of separation less the cost of its two cuts, which is the potential's less what the bare slabs gain in DFT. Band edges are those of the unstrained bulk crystals in HSE06, plus any spin–orbit shift from r²SCAN in VASP, lined up by the atoms' potentials in each slab's middle, and followed to the interface along any field there.", "check_against_measurements": {"summary": "The barriers were compared with published measurements on 249 pairs, whatever face was measured and with a pair's two barriers related by its measured gap, and were 0.45 eV off for electrons and 0.53 for holes (root mean square), with the largest misses on wide gaps. Their differences between two substrates under one metal beat predicting none, though for electrons only narrowly without the gaps of over 5 eV, but those between two metals on one substrate didn't: they were 0.44 eV off against 0.38, though 70% of those measured at 0.2 eV or more had the right sign. The works were compared with those of 62 pairs, mostly from liquid drops on ceramics or glass and then raised by 28% (the median by which the solid metals' calculated surface energies exceed their liquids' measured surface tensions), and were 0.76 J/m² too high on average, most of all on nitrides, SiC and diamond, and their differences were worse than predicting none (1.04 against 0.54 J/m²). The dipole is unchecked. Where two metals' barriers were calculated to differ by 0.65 eV or more, the measured difference was typically a third of that, so a ranking of metals is the calculation's, and may not hold in real contacts. The 25 electron barriers that were calculated at 0.6 eV or less, with 1.5 eV or more for holes, were 0.5 eV too low on average. About a fifth of the library was added after this comparison: most of its magnets, ordered alloys and semimetals, every crystal of over 24 atoms, and those with Pr, Nd or a noble gas. Eleven electron barriers with those metals, seven of them Cr's, were then 0.77 eV off, or 0.43 without Cr on BN, which was 2.2 eV too low. Three more were stopped unfinished.", "properties": {"electron barrier": {"bar": "missed, with an error in a change of substrate of 0.63 eV, against a bar of 0.40 and 1.31 for predicting no change", "least_change_taken_as_resolved": "0.65 eV"}, "hole barrier": {"bar": "missed, with an error in a change of substrate of 0.80 eV, against a bar of 0.40 and 1.71 for predicting no change", "least_change_taken_as_resolved": "0.8 eV"}}, "failed": {"a barrier's change between two metals on one substrate": "an error of 0.44 eV, against a bar of 0.40 and 0.38 for predicting no change", "work of separation": "an error in a change of 1.04 J/m², against a bar of 0.45 and 0.54 for predicting no change"}}, "known_limit": "Against measurements of liquid metals on crystals with a gap, this method's works of separation did worse than predicting no change. They are those of ideal, clean faces, and can be many times the measured ones, above all on diamond, SiC and nitrides. Where our DFT code holds a lanthanide's 4f shell in the core, it uses pslibrary's PAW files with an added f projector. That projector was set by agreement with VASP, so a repeat in VASP isn't wholly independent. Our DFT code often warns that a k-mesh, which is shifted off Γ, lacks the crystal's symmetry. For 107 bulk crystals with that warning, the HSE06 gaps were within 0.1 eV of VASP's. Its effect on the slabs is untested.", "warnings": ["The 4f electrons of Er are held in the core, as for a trivalent atom, by pslibrary's PAW files with an added f projector that was set by agreement with VASP.", "Nothing tests how far the two crystals would react in time, or whether this interface could be grown. Other faces, endings or oxygen contents can give very different values."], "substrate": {"formula": "GaSb", "space_group": "F-43m", "lattice_lengths_A": [6.11, 6.11, 6.11], "face": "(110)", "cells_in_the_ending": 1, "outer_planes_before_relaxing": "GaSb, GaSb at 2.2 Å", "on_the_relaxed_bare_face": "each element's outermost atom lies at a depth of 0.0 Å for Sb and 0.8 Å for Ga", "hse06_gap_eV": 0.61, "r2scan_rvv10_gap_without_spin_orbit_coupling_eV": 0.49, "spin_orbit_coupling_included": true, "bare_ionisation_energy_eV": 4.56, "bare_electron_affinity_eV": 3.94}, "film": {"formula": "Er", "space_group": "P6_3/mmc", "lattice_lengths_A": [3.568, 3.568, 5.516], "face": "(0001)", "cells_in_the_ending": 1, "outer_planes_before_relaxing": "Er, Er at 2.8 Å", "note": "The lattice lengths are the unstrained crystal's, and the bare levels the strained film's.", "bare_work_function_eV": 3.39}, "fit": "12 cells of Er(0001) on 5 of GaSb(110), with [1-210] along [1-11], in 132.0 Å² and 170 atoms; the film is strained by +0.9% and −1.1% in the plane and +0.2% along its normal", "values": {"electron_barrier_eV": 0.35, "hole_barrier_eV": 0.26, "work_of_separation_J_per_m2": 2.15, "shortest_distance_across_A": 2.81, "interface_dipole_eV": -0.91}, "standard_errors": {}, "definitions": {"electron_barrier_eV": "The substrate's conduction edge less the Fermi level.", "hole_barrier_eV": "The Fermi level less the substrate's valence edge.", "work_of_separation_J_per_m2": "The energy to part the interface into two relaxed slabs, with the film still strained.", "shortest_distance_across_A": "The shortest distance between an atom of the substrate and one of the film.", "interface_dipole_eV": "How far joining raises the film's levels against the substrate's, from where a common vacuum level puts them."}, "search": ["the learned potential PET-MAD, with D3's dispersion, relaxed 32 placings, and has a work of separation of 2.06 J/m² for this one", "GaSb ends, before relaxing and in one cell of its face, in GaSb, GaSb at 2.2 Å", "Er ends, before relaxing and in one cell of its face, in Er, Er at 2.8 Å", "the potential has no spin, and was given Y in place of Er"], "other_endings": [], "bonding": "shortest distance across 2.81 Å (Er–Ga, the film's atom first); contacts within 1.17 times their covalent radii and 0.7 Å of both atoms' shortest: Er–Ga 11.4 per nm² at 2.81–3.59 Å, Er–Sb 10.6 per nm² at 2.94–3.58 Å", "structure": {"cell_A": [[-8.64, 6.11, 0.0], [-4.32, -12.219, 0.0], [0.0, 0.0, 50.4]], "symbols": "Ga Sb Ga Sb Ga Sb Ga Sb Ga Sb Ga Sb Ga Sb Ga Sb Ga Sb Ga Sb Ga Sb Ga Sb Ga Sb Ga Sb Ga Sb Ga Sb Ga Sb Ga Sb Ga Sb Ga Sb Ga Sb Ga Sb Ga Sb Ga Sb Ga Sb Ga Sb Ga Sb Ga Sb Ga Sb Ga Sb Ga Sb Ga Sb Ga Sb Ga Sb Ga Sb Ga Sb Ga Sb Ga Sb Ga Sb Ga Sb Ga Sb Ga Sb Ga Sb Ga Sb Ga Sb Ga Sb Ga Sb Ga Sb Ga Sb Ga Sb Ga Sb Ga Sb Ga Sb Ga Sb Ga Sb Er Er Er Er Er Er Er Er Er Er Er Er Er Er Er Er Er Er Er Er Er Er Er Er Er Er Er Er Er Er Er Er Er Er Er Er Er Er Er Er Er Er Er Er Er Er Er Er Er Er Er Er Er Er Er Er Er Er Er Er", "substrate_atoms": 110, "positions_from_the_learned_potential_A": [[-4.33, -5.65, 8.12], [-6.49, -4.37, 7.34], [-6.48, -3.08, 9.68], [-4.32, -1.54, 9.81], [-8.64, -6.1, 11.95], [-6.48, -4.56, 11.91], [-6.48, -3.05, 14.1], [-8.64, -1.53, 14.1], [-8.64, -6.11, 16.26], [-6.48, -4.58, 16.26], [-6.48, -3.05, 18.42], [-8.64, -1.53, 18.42], [-8.64, -6.11, 20.58], [-6.48, -4.58, 20.58], [-6.48, -3.05, 22.74], [-8.64, -1.53, 22.74], [-8.67, -6.14, 24.93], [-6.47, -4.66, 24.84], [-6.41, -2.93, 26.79], [-8.68, -1.64, 26.81], [-7.96, -6.12, 29.49], [-6.33, -3.81, 29.25], [-4.33, 0.46, 8.12], [-6.49, 1.74, 7.34], [-6.48, 3.03, 9.68], [-8.64, -7.65, 9.81], [-8.64, 0.01, 11.95], [-6.48, 1.55, 11.91], [-6.48, 3.05, 14.1], [-8.64, 4.58, 14.1], [-8.64, 0.0, 16.26], [-6.48, 1.53, 16.26], [-6.48, 3.05, 18.42], [-8.64, 4.58, 18.42], [-8.64, 0.0, 20.58], [-6.48, 1.53, 20.58], [-6.48, 3.05, 22.74], [-8.64, 4.58, 22.74], [-8.64, 0.09, 24.83], [-6.45, 1.57, 24.93], [-6.49, 3.06, 27.15], [-8.68, 4.57, 27.13], [-8.63, -0.87, 29.27], [-6.85, 1.32, 29.22], [-8.65, 0.46, 8.12], [-2.17, -4.37, 7.34], [-2.16, -3.08, 9.68], [-8.64, 4.57, 9.81], [-4.32, -6.1, 11.95], [-2.16, -4.56, 11.91], [-2.16, -3.05, 14.1], [-4.32, -1.53, 14.1], [-4.32, -6.11, 16.26], [-2.16, -4.58, 16.26], [-2.16, -3.05, 18.42], [-4.32, -1.53, 18.42], [-4.32, -6.11, 20.58], [-2.16, -4.58, 20.58], [-2.16, -3.05, 22.74], [-4.32, -1.53, 22.74], [-4.29, -6.14, 24.9], [-2.18, -4.56, 24.91], [-2.16, -3.15, 27.16], [-4.25, -1.45, 27.05], [-4.81, -6.15, 29.43], [-1.94, -4.95, 29.22], [-4.33, -11.76, 8.12], [-6.49, -10.48, 7.34], [-6.48, -9.19, 9.68], [-4.32, -7.65, 9.81], [-4.32, 0.01, 11.95], [-6.48, -10.67, 11.91], [-6.48, -9.16, 14.1], [-8.64, -7.64, 14.1], [-4.32, 0.0, 16.26], [-2.16, 1.53, 16.26], [-6.48, -9.16, 18.42], [-8.64, -7.64, 18.42], [-4.32, 0.0, 20.58], [-2.16, 1.53, 20.58], [-6.48, -9.16, 22.74], [-8.64, -7.64, 22.74], [-4.29, 0.03, 24.87], [-6.47, -10.67, 24.89], [-6.5, -9.07, 27.0], [-8.63, -7.52, 27.23], [-4.36, -0.11, 29.36], [-6.56, -10.54, 29.23], [-8.65, -5.65, 8.12], [-10.81, -4.37, 7.34], [-10.8, -3.08, 9.68], [-8.64, -1.54, 9.81], [-4.32, -12.2, 11.95], [-10.8, -4.56, 11.91], [-10.8, -3.05, 14.1], [-4.32, -7.64, 14.1], [0.0, 0.0, 16.26], [-10.8, -4.58, 16.26], [-10.8, -3.05, 18.42], [-4.32, -7.64, 18.42], [0.0, 0.0, 20.58], [-10.8, -4.58, 20.58], [-10.8, -3.05, 22.74], [-4.32, -7.64, 22.74], [-0.04, -0.03, 24.9], [-10.85, -4.63, 24.88], [-10.86, -3.1, 27.01], [-4.34, -7.55, 27.16], [-0.11, -0.16, 29.39], [-10.81, -4.52, 29.28], [-6.61, -8.72, 43.06], [-3.48, 1.82, 40.28], [-6.61, -8.73, 37.39], [-3.37, 1.81, 34.48], [-6.58, -8.49, 31.51], [-2.65, -0.06, 43.06], [-3.84, -1.74, 40.28], [-2.65, -0.07, 37.39], [-3.9, -1.76, 34.48], [-2.53, -0.22, 31.68], [-3.01, -3.63, 43.06], [-4.2, -5.31, 40.28], [-3.01, -3.64, 37.39], [-4.15, -5.36, 34.5], [-3.29, -3.67, 31.55], [-3.37, -7.19, 43.06], [-4.56, -8.87, 40.28], [-3.37, -7.2, 37.39], [-4.58, -8.81, 34.46], [-3.16, -7.26, 31.51], [-12.37, -4.64, 43.06], [-0.6, -0.22, 40.28], [-12.37, -4.65, 37.39], [-0.54, -0.3, 34.52], [-3.9, -10.74, 31.75], [-8.41, 4.01, 43.06], [-9.6, 2.33, 40.28], [-8.41, 4.0, 37.39], [-9.67, 2.36, 34.45], [-8.43, 3.69, 31.3], [-8.77, 0.45, 43.06], [-9.96, -1.24, 40.28], [-8.77, 0.44, 37.39], [-9.94, -1.29, 34.49], [-8.77, 0.47, 31.79], [-9.13, -3.12, 43.06], [-10.32, -4.8, 40.28], [-9.13, -3.13, 37.39], [-10.3, -4.75, 34.49], [-8.98, -3.21, 31.37], [-9.49, -6.68, 43.06], [-6.36, 3.86, 40.28], [-9.49, -6.69, 37.39], [-6.42, 3.79, 34.45], [-9.7, -6.66, 31.75], [-5.53, 1.97, 43.06], [-6.72, 0.29, 40.28], [-5.53, 1.96, 37.39], [-6.68, 0.3, 34.51], [-5.27, 1.94, 31.69], [-5.89, -1.59, 43.06], [-7.08, -3.27, 40.28], [-5.89, -1.6, 37.39], [-7.06, -3.25, 34.47], [-5.99, -1.49, 31.45], [-6.25, -5.15, 43.06], [-7.44, -6.84, 40.28], [-6.25, -5.16, 37.39], [-7.53, -6.89, 34.58], [-6.32, -5.31, 31.85]], "relaxed_positions_A": [[-4.33, -5.65, 8.12], [-6.49, -4.37, 7.34], [-6.48, -3.08, 9.68], [-4.32, -1.54, 9.81], [-8.64, -6.1, 11.95], [-6.48, -4.56, 11.91], [-6.48, -3.05, 14.1], [-8.64, -1.53, 14.1], [-8.64, -6.11, 16.26], [-6.48, -4.58, 16.26], [-6.48, -3.05, 18.42], [-8.64, -1.53, 18.42], [-8.64, -6.11, 20.58], [-6.48, -4.58, 20.58], [-6.48, -3.05, 22.74], [-8.64, -1.53, 22.74], [-8.67, -6.15, 24.96], [-6.46, -4.66, 24.85], [-6.4, -2.95, 26.81], [-8.66, -1.65, 26.82], [-7.8, -6.13, 29.49], [-6.27, -3.7, 29.33], [-4.33, 0.46, 8.12], [-6.49, 1.74, 7.34], [-6.48, 3.03, 9.68], [-8.64, -7.65, 9.81], [-8.64, 0.01, 11.95], [-6.48, 1.55, 11.91], [-6.48, 3.05, 14.1], [-8.64, 4.58, 14.1], [-8.64, 0.0, 16.26], [-6.48, 1.53, 16.26], [-6.48, 3.05, 18.42], [-8.64, 4.58, 18.42], [-8.64, 0.0, 20.58], [-6.48, 1.53, 20.58], [-6.48, 3.05, 22.74], [-8.64, 4.58, 22.74], [-8.64, 0.08, 24.85], [-6.44, 1.58, 24.94], [-6.5, 3.06, 27.17], [-8.67, 4.58, 27.12], [-8.64, -0.86, 29.27], [-6.85, 1.33, 29.24], [-8.65, 0.46, 8.12], [-2.17, -4.37, 7.34], [-2.16, -3.08, 9.68], [-8.64, 4.57, 9.81], [-4.32, -6.1, 11.95], [-2.16, -4.56, 11.91], [-2.16, -3.05, 14.1], [-4.32, -1.53, 14.1], [-4.32, -6.11, 16.26], [-2.16, -4.58, 16.26], [-2.16, -3.05, 18.42], [-4.32, -1.53, 18.42], [-4.32, -6.11, 20.58], [-2.16, -4.58, 20.58], [-2.16, -3.05, 22.74], [-4.32, -1.53, 22.74], [-4.29, -6.15, 24.92], [-2.18, -4.56, 24.91], [-2.16, -3.13, 27.14], [-4.25, -1.44, 27.03], [-4.85, -6.16, 29.46], [-1.94, -4.9, 29.22], [-4.33, -11.76, 8.12], [-6.49, -10.48, 7.34], [-6.48, -9.19, 9.68], [-4.32, -7.65, 9.81], [-4.32, 0.01, 11.95], [-6.48, -10.67, 11.91], [-6.48, -9.16, 14.1], [-8.64, -7.64, 14.1], [-4.32, 0.0, 16.26], [-2.16, 1.53, 16.26], [-6.48, -9.16, 18.42], [-8.64, -7.64, 18.42], [-4.32, 0.0, 20.58], [-2.16, 1.53, 20.58], [-6.48, -9.16, 22.74], [-8.64, -7.64, 22.74], [-4.28, 0.04, 24.86], [-6.46, -10.66, 24.9], [-6.5, -9.09, 27.03], [-8.63, -7.52, 27.26], [-4.37, -0.16, 29.37], [-6.57, -10.54, 29.29], [-8.65, -5.65, 8.12], [-10.81, -4.37, 7.34], [-10.8, -3.08, 9.68], [-8.64, -1.54, 9.81], [-4.32, -12.2, 11.95], [-10.8, -4.56, 11.91], [-10.8, -3.05, 14.1], [-4.32, -7.64, 14.1], [0.0, 0.0, 16.26], [-10.8, -4.58, 16.26], [-10.8, -3.05, 18.42], [-4.32, -7.64, 18.42], [0.0, 0.0, 20.58], [-10.8, -4.58, 20.58], [-10.8, -3.05, 22.74], [-4.32, -7.64, 22.74], [-0.03, -0.03, 24.91], [-10.85, -4.62, 24.87], [-10.87, -3.09, 27.0], [-4.34, -7.55, 27.17], [-0.1, -0.15, 29.39], [-10.86, -4.47, 29.27], [-6.62, -8.74, 42.8], [-3.48, 1.8, 40.02], [-6.62, -8.75, 37.13], [-3.38, 1.77, 34.39], [-6.55, -8.52, 31.56], [-2.66, -0.08, 42.8], [-3.84, -1.77, 40.02], [-2.66, -0.09, 37.13], [-3.92, -1.79, 34.36], [-2.56, -0.24, 31.7], [-3.02, -3.65, 42.8], [-4.2, -5.33, 40.02], [-3.02, -3.66, 37.13], [-4.16, -5.4, 34.39], [-3.29, -3.73, 31.55], [-3.38, -7.21, 42.8], [-4.56, -8.89, 40.02], [-3.38, -7.22, 37.13], [-4.58, -8.85, 34.34], [-3.21, -7.31, 31.54], [-12.38, -4.67, 42.8], [-0.6, -0.24, 40.02], [-12.38, -4.68, 37.13], [-0.57, -0.31, 34.45], [-3.88, -10.82, 31.74], [-8.42, 3.99, 42.8], [-9.6, 2.31, 40.02], [-8.42, 3.98, 37.13], [-9.67, 2.34, 34.34], [-8.43, 3.66, 31.31], [-8.78, 0.42, 42.8], [-9.96, -1.26, 40.02], [-8.78, 0.42, 37.13], [-9.94, -1.32, 34.35], [-8.8, 0.42, 31.77], [-9.14, -3.14, 42.8], [-10.32, -4.82, 40.02], [-9.14, -3.15, 37.13], [-10.29, -4.79, 34.34], [-8.98, -3.26, 31.33], [-9.5, -6.7, 42.8], [-6.36, 3.83, 40.02], [-9.5, -6.71, 37.13], [-6.43, 3.8, 34.28], [-9.68, -6.69, 31.6], [-5.54, 1.95, 42.8], [-6.72, 0.27, 40.02], [-5.54, 1.94, 37.13], [-6.7, 0.29, 34.4], [-5.28, 1.92, 31.69], [-5.9, -1.61, 42.8], [-7.08, -3.29, 40.02], [-5.9, -1.62, 37.13], [-7.08, -3.26, 34.36], [-5.96, -1.48, 31.53], [-6.26, -5.18, 42.8], [-7.44, -6.86, 40.02], [-6.26, -5.18, 37.13], [-7.54, -6.91, 34.46], [-6.32, -5.31, 31.87]], "largest_force_eV_per_A": 0.041}, "run_times": ["structure search with the learned potential PET-MAD and D3 (170 atoms): 231 s on 16 vCPUs (AMD EPYC).", "r²SCAN+rVV10 potentials and edges of a bulk crystal in our DFT code (2 atoms): 4 s on 16 vCPUs (AMD EPYC).", "HSE06 band edges of a bulk crystal in our DFT code (2 atoms): 8 s on 16 vCPUs (AMD EPYC).", "r²SCAN+rVV10 relaxation of a slab in our DFT code, 3 runs (60 to 170 atoms): 43 to 1,259 s each on 16 vCPUs (AMD EPYC, Intel Xeon).", "r²SCAN+rVV10 single point of a slab in our DFT code (170 atoms): 457 s on 60 vCPUs (Intel Xeon).", "r²SCAN+rVV10 single point of a slab in our DFT code, 2 runs (60 to 110 atoms): 51 to 298 s each on 16 vCPUs (AMD EPYC)."]}